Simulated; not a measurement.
{"formula": "Ba3EuPa2O9", "space_group": "C2", "property": "effective masses", "method": {"name": "r²SCAN without spin–orbit coupling or phonons, as the bare bands' conductivity masses, averaged over each edge's carriers at 300 K", "program": "The DFT code and BoltzTraP2 26.3.1", "known_error": "Our tests don't cover masses that fail their checks, or that are from a gap under 0.1 eV."}, "notes": ["Carrier masses, by BoltzTraP2 on the DFT code's bands in r²SCAN without spin–orbit coupling, whose gap is 0.08 eV. They are averaged over the carriers in all of a band edge's valleys at 300 K, with one relaxation time. Below, k is in the reciprocal axes of the conventional cell. The figures in these notes are only a guide, and aren't given as values.", "Values are capped at 50 mₑ. A heavier mass is only rough, and the interpolation's noise can make it far too light.", "In reality an actinide's 5f bands are much changed by spin–orbit coupling and by correlation, which are left out, so the figures for any edge that is made of them are only a rough guide.", "r²SCAN puts europium's filled 4f states too high, so the holes here may be theirs where a real crystal's aren't.", "The remaining notes are on the crystal's structure and ground state.", "Few compounds of Pa have been made, so a missing competing phase is likelier than usual.", "r²SCAN can make the volume of a compound of divalent Eu 5% too small.", "r²SCAN puts europium's filled 4f states too high, so the real gap may be much wider than r²SCAN's.", "r²SCAN can choose the wrong magnetic order, or give one to a crystal that really has none."], "caution": "Some of these results are doubtful; see the notes after them.", "structure": {"cell": {"a": 10.723, "b": 6.311, "c": 7.748, "beta": 90.73}, "sites": [["Ba", "2a", 0, 0, 0], ["Ba", "4c", 0.1591, 0.4852, 0.6594], ["Eu", "2b", 0, 0.9777, 0.5], ["Pa", "4c", 0.1718, 0.4909, 0.1646], ["O", "2a", 0, 0.5688, 0], ["O", "4c", 0.0688, 0.2618, 0.3103], ["O", "4c", 0.1331, 0.7245, 0.3549], ["O", "4c", 0.1567, 0.9009, 0.7183], ["O", "4c", 0.2153, 0.2444, 0.9659]], "relaxed_in": "r²SCAN", "starting_structure": "a guess, made by putting other elements into another crystal's structure, and relaxing or resizing it with learned potentials"}, "values": {"electron_mass_mₑ": null, "hole_mass_mₑ": null}, "ground_state": {"method": "r²SCAN", "program": "dft", "energy_above_hull_meV_per_atom": 0, "magnetic_order": "ferromagnetic", "kind_of_order_is_decided_in_this_method": false}, "notes_on_the_results": {"notes": ["Electrons, whose edge lies at the zone-boundary point k = (0.5, 0.5, −0.5): 10.3 mₑ along c, 36.7 along b and 52 along a, with a harmonic mean of 20.8. Their density-of-states mass, that of one band with both spins which would hold as many carriers as all their valleys do, is 13.5 mₑ. At the edge's own wavevector, the next band of its spin lies 0.03 eV higher. Among the states within 0.1 eV of the edge, that vertical distance falls to zero. The other spin's edge lies about 0.13 eV higher.", "Holes, whose edge lies at the zone-boundary point k = (1, 0, 0): 33.9 mₑ along a, 96 along b and 200 along c, with a harmonic mean of 67. Their density-of-states mass, that of one band with both spins which would hold as many carriers as all their valleys do, is 16.1 mₑ. At the edge's own wavevector, the next band of its spin lies 0.09 eV lower. Among the states within 0.1 eV of the edge, that vertical distance falls to about 0.05 eV. The other spin's edge lies about 3.63 eV lower.", "With a gap under 0.1 eV the masses are unsure, since a slight error in the levels could close it, or change a light mass greatly.", "The remaining notes are on the crystal's structure and ground state.", "The crystal's relaxation began in space group P1 with 15 atoms in the primitive cell, and ended within 0.03 Å of the higher symmetry of space group C2.", "The magnetic order is undecided, since the lowest states are too close to rank with confidence."]}, "run_times": {"this_property": ["r²SCAN single point with band energies, 4 runs (15 atoms, 384 k-points, spin-polarised): from 2.9 min (bands at 320 k-points) to 3.8 min (bands at 123 k-points) on 16 vCPUs (Intel Xeon), summing to 13 min.", "BoltzTraP2, band interpolation and Boltzmann transport (15 atoms, 14 bands, 346 irreducible k-points): 6 s on 4 vCPUs (Intel Xeon).", "Together these used 3.5 vCPU-hours."]}}